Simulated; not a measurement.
{"property": "how strain changes a point defect's energies", "host": "monoclinic HfO2", "formula": "HfO2", "defect": "Ba on a site of Hf paired with C on a site of O", "symbol": "Ba_Hf–C_O", "method": "Plane-wave PAW DFT, in a supercell of 144 sites with one k-point away from Γ, Gaussian smearing of 0.01 eV and no symmetry, at 0 K and without vibrations, dispersion or spin–orbit coupling. Each charge starts from its own lowest site, structure and spin, which a search of many sites, rebonded shapes and random moves had found in r²SCAN and HSE06, without strain and with an older build. HSE06 relaxed the atoms to 0.005 eV/Å without strain, and to 0.01 at each strain of the series. DD-r²SCAN and r²SCAN each moved the atoms again, without strain. Each method has its own lattice and elastic constants, and its cutoff's middle is 510 eV in HSE06, 570 eV in DD-r²SCAN and 570 eV in r²SCAN. DD-r²SCAN is a dielectric-dependent global hybrid on r²SCAN, whose 22.0% of exact exchange is the inverse of r²SCAN's optical permittivity. Each relaxed cell was searched for lower electronic states. A strained one starts from the unstrained structure and magnetic order, so another form may come lower under strain. Dipoles come from the stress less the perfect supercell's, averaged over the defect's own symmetry. Charged formation energies have Kumagai and Oba's correction, with r²SCAN's static permittivity and its slope in the strain. Their dipoles take the band edge's own slope, in place of the program's estimated offset.", "known_error": "Against measurements, and as a share of their mean size, HSE06 missed the volumes of 12 dopants in Si, Ge, GaAs and diamond by 20% on average, the pressure shifts of 16 levels in Si, Ge, GaAs and InP by 19%, and the traceless dipoles of 6 defects in Si and diamond by 26%, with every clear sign right. Most of those levels' shifts are largely the band's own. No other host was checked, and so no oxide or nitride.", "definitions": "Strain and stress are positive in tension. The conventional cell's a lies along x and its b in the plane of x and y, and tensors are listed as xx, yy, zz, yz, xz and xy. The elastic dipole is minus the formation energy's slope in the strain, with the atoms' chemical potentials fixed. The relaxation volume is that energy's slope in the pressure, where 1 Å³ is 6.24 meV/GPa. It's the crystal's change of volume at a fixed number of sites. An atom's listed neighbours are only its nearest, and may leave out bonds that are over about a tenth longer. A charged defect's values depend on where its electrons go, and have the Fermi level tied to the valence band's top unless they name the conduction band. Where a strain splits either edge, dipoles and slopes take its mean, while the series takes the highest valence state and the lowest conduction one. Under biaxial strain the crystal is a film on the named plane with a free face, and under uniaxial stress a bar along the named direction with free sides, both by linear elasticity. The values hold only for the printed form and its copies under the host's symmetry. Any form on an unlike site or along an unlike bond wasn't strained, though it can lie close in energy and have slopes of the other sign.", "notes": ["By the search it can also take the charge -4, -2, +4 and +6, at which it wasn't strained."], "host_crystal": {"space_group": "P2_1/c", "a_b_c_Å": {"HSE06": [5.127, 5.174, 5.302], "DD-r²SCAN": [5.102, 5.164, 5.274], "r²SCAN": [5.113, 5.182, 5.295]}, "β_in_HSE06_degrees": 99.6, "volume_per_atom_Å3": {"HSE06": 11.56, "DD-r²SCAN": 11.42, "r²SCAN": 11.53}, "bulk_modulus_GPa": {"HSE06": 209, "DD-r²SCAN": 202, "r²SCAN": 195}, "elastic_constants_in_HSE06_GPa": {"C11": 358, "C12": 180, "C13": 107, "C15": 45, "C22": 421, "C23": 174, "C25": -9, "C33": 305, "C35": 2, "C44": 97, "C46": -11, "C55": 101, "C66": 141}, "band_gap_eV": {"HSE06": 5.72, "DD-r²SCAN": 6.59, "r²SCAN": 4.59}, "gap_under_pressure_meV_per_GPa": {"HSE06": 0.4, "DD-r²SCAN": 7.8, "r²SCAN": 5.4}, "dipole_to_add_per_unit_charge_for_the_conduction_band_in_HSE06_eV": [0.9, 1.7, -2.1, 0.0, -2.7, 0.0]}, "states": [{"charge": 2, "net_spin_μB": 0, "structure_in_HSE06": {"point_group_within_0.1_Å": "1", "in_words": "One Ba has 7 O at 2.33 to 2.86 Å and 1 Hf at 3.29 Å, and lies 0.54 Å from a site of Hf, which in the perfect crystal has 7 neighbours at a mean 2.15 Å. One C lies between the sites, with 2 O at 1.29 to 1.31 Å. One O has 1 C at 1.29 Å and 1 Hf at 2.25 Å, and lies 0.54 Å from a site of O, which in the perfect crystal has 3 neighbours at a mean 2.08 Å. A site of O, which in the perfect crystal has 3 neighbours at a mean 2.08 Å, is empty, with 1 Ba at 1.56 Å, 1 Hf at 2.25 Å and 1 Hf at 2.42 Å from its middle. The host's other largest moves are O by 0.57 Å, O by 0.39 Å, O by 0.39 Å and Hf by 0.34 Å.", "nearest_atoms_Å": ["Ba -0.85 1.28 -1.09", "O 0.08 -0.46 1.40", "C 0.29 -1.29 0.44", "O -0.30 -2.44 0.70", "Hf 1.70 -1.20 -1.49", "Hf 1.35 1.40 1.35", "O -0.08 3.39 -1.71", "O -2.11 -0.09 -2.58", "O 0.73 -0.14 -3.01", "O -0.44 2.14 1.26", "O -2.55 -0.12 0.26", "O -2.45 2.70 -2.73", "O -2.89 2.75 0.10"]}, "Bader_charges_and_volumes_in_HSE06": "Ba +1.56 e and 20.6 Å³; C +1.19 e and 6.5 Å³; O -1.35 e and 11.1 Å³; the perfect host's Hf +2.77 e and 9.8 Å³; the perfect host's O -1.39 e and 12.5 Å³", "elastic_dipole_eV": {"HSE06": [21.0, 29.1, 26.4, 3.0, 6.0, 5.4], "DD-r²SCAN": [19.5, 30.1, 24.7, 3.2, 6.5, 5.4], "r²SCAN": [19.5, 29.3, 24.2, 3.0, 6.3, 5.3]}, "relaxation_volume_Å3": {"HSE06": 18.1, "DD-r²SCAN": 16.8, "r²SCAN": 17.4}, "relaxation_volume_with_the_Fermi_level_at_the_conduction_band_Å3": {"HSE06": 18.2, "DD-r²SCAN": 19.3, "r²SCAN": 19.1}, "slopes_of_the_formation_energy": {"meV_per_%_of_biaxial_strain": {"(0 0 1)": {"HSE06": -237, "DD-r²SCAN": -242, "r²SCAN": -238}}, "meV_per_%_of_strain_under_uniaxial_stress": {"[1 0 0]": {"HSE06": -35, "DD-r²SCAN": -23, "r²SCAN": -26}}}}], "agreement_of_the_methods": "Each of the defect's volumes and slopes has 3 methods. Of the 4 that aren't close to zero, they agree on every sign, and their range is a median 6% of the largest size.", "series_in_HSE06": {"hydrostatic_pressure": {"volume_change_%": [-1.5, 0.0, 1.5], "pressure_GPa": [3.05, 0.0, -3.16], "band_gap_eV": [5.732, 5.718, 5.723], "charge_+2": {"change_in_formation_energy_meV": [333, 0, -374], "the_same_at_the_conduction_band_meV": [361, 0, -365], "mean_distance_from_Ba_to_its_4_nearest_O_Å": [2.454, 2.459, 2.467], "mean_distance_from_C_to_its_2_nearest_O_Å": [1.301, 1.301, 1.301]}}, "biaxial_strain_on_(0 0 1)": {"strain_%": [-2.0, -1.0, 0.0, 1.0, 2.0], "stress_GPa": [-8.91, -4.41, 0.0, 4.24, 8.28], "volume_change_per_unit_strain": 1.08, "band_gap_eV": [5.882, 5.782, 5.718, 5.67, 5.63], "rise_of_the_valence_top_beyond_its_mean_slope_meV": [-37, -8, 0, -7, -28], "charge_+2": {"change_in_formation_energy_meV": [366, 209, 0, -254, -546], "the_same_at_the_conduction_band_meV": [693, 337, 0, -350, -722], "mean_distance_from_Ba_to_its_4_nearest_O_Å": [2.437, 2.448, 2.459, 2.471, 2.484], "mean_distance_from_C_to_its_2_nearest_O_Å": [1.299, 1.3, 1.301, 1.302, 1.303]}}, "uniaxial_stress_along_[1 0 0]": {"strain_%": [-1.0, 0.0, 1.0], "stress_GPa": [-2.48, 0.0, 2.59], "volume_change_per_unit_strain": 0.49, "band_gap_eV": [5.737, 5.718, 5.7], "charge_+2": {"change_in_formation_energy_meV": [25, 0, -47], "the_same_at_the_conduction_band_meV": [62, 0, -83], "mean_distance_from_Ba_to_its_4_nearest_O_Å": [2.463, 2.459, 2.457], "mean_distance_from_C_to_its_2_nearest_O_Å": [1.302, 1.301, 1.301]}}}, "run_times": ["HSE06 relaxation and search for lower states of the perfect supercell, in the DFT code (144 atoms): 42 s on one H200.", "HSE06 relaxation and search for lower states, in the DFT code (144 atoms): 45 s on one H100.", "HSE06 relaxations and searches for lower states under strain of the perfect supercell, in the DFT code, 2 runs (144 atoms): 76 to 92 s each on one H200.", "HSE06 relaxations and searches for lower states under strain of the perfect supercell, in the DFT code (144 atoms): 138 s on one H100.", "HSE06 relaxations and searches for lower states under strain, in the DFT code (144 atoms): 377 s on one H100.", "DD-r²SCAN relaxation and search for lower states of the perfect supercell, in the DFT code (144 atoms): 56 s on one H200.", "DD-r²SCAN relaxation and search for lower states, in the DFT code (144 atoms): 95 s on one H100.", "r²SCAN relaxation and search for lower states of the perfect supercell, in the DFT code (144 atoms): 178 s on 16 vCPUs (AMD EPYC).", "r²SCAN relaxation and search for lower states, in the DFT code (144 atoms): 396 s on 16 vCPUs (Intel Xeon 6975P-C)."]}